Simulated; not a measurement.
{"material": "Pbcn W₂C(010) on Pnma Ca₂Ge(001)", "family": "metals on semiconductors and insulators", "design": {"substrate": "Ca2Ge", "film": "W2C", "fit": 1}, "method": "One abrupt interface between two stoichiometric slabs in vacuum, at 0 K, with the film strained to the substrate. Indices are on the axes of each space group's standard setting. Each crystal was relaxed beforehand in r²SCAN+rVV10 in VASP. The learned potential PET-MAD ranked its faces and endings, and with D3 chose the arrangement, and but for magnetic metals and some other magnets set the film's thinning and inner displacements and each slab's far face, which DFT holds as they are. r²SCAN+rVV10 in our DFT code (PAW, 480 eV, dipole correction) relaxed up to 6 Å on each side of the interface, and the same atoms of each slab alone, for up to three pairs of endings. The values are those of the pair whose joined cell has the lowest energy in that DFT, once their unlike far faces are allowed for. The joined cells have the same atoms, and what one far face costs more than another is taken from single points of the same method, on slabs as wide as one repeat of the ending, which have those far faces, as the potential relaxed them, under the same top. Band edges are those of the unstrained bulk crystals in HSE06, plus any spin–orbit shift, lined up by the atoms' potentials in each slab's middle, and followed to the interface along any field there. The spin–orbit shifts of Ca₂Ge are from r²SCAN in VASP.", "check_against_measurements": {"summary": "The barriers were compared with published measurements on 249 pairs, whatever face was measured and with a pair's two barriers related by its measured gap, and were 0.45 eV off for electrons and 0.53 for holes (root mean square), with the largest misses on wide gaps. Their differences between two substrates under one metal beat predicting none, though for electrons only narrowly without the gaps of over 5 eV, but those between two metals on one substrate didn't: they were 0.44 eV off against 0.38, though 70% of those measured at 0.2 eV or more had the right sign. The works were compared with those of 62 pairs, mostly from liquid drops on ceramics or glass and then raised by 28% (the median by which the solid metals' calculated surface energies exceed their liquids' measured surface tensions), and were 0.76 J/m² too high on average, most of all on nitrides, SiC and diamond, and their differences were worse than predicting none (1.04 against 0.54 J/m²). The dipole is unchecked. Where two metals' barriers were calculated to differ by 0.65 eV or more, the measured difference was typically a third of that, so a ranking of metals is the calculation's, and may not hold in real contacts. The 25 electron barriers that were calculated at 0.6 eV or less, with 1.5 eV or more for holes, were 0.5 eV too low on average. About a fifth of the library was added after this comparison: most of its magnets, ordered alloys and semimetals, every crystal of over 24 atoms, and those with Pr, Nd or a noble gas. Eleven electron barriers with those metals, seven of them Cr's, were then 0.77 eV off, or 0.43 without Cr on BN, which was 2.2 eV too low. Three more were stopped unfinished.", "properties": {"electron barrier": {"bar": "missed, with an error in a change of substrate of 0.63 eV, against a bar of 0.40 and 1.31 for predicting no change", "least_change_taken_as_resolved": "0.65 eV"}, "hole barrier": {"bar": "missed, with an error in a change of substrate of 0.80 eV, against a bar of 0.40 and 1.71 for predicting no change", "least_change_taken_as_resolved": "0.8 eV"}}, "failed": {"a barrier's change between two metals on one substrate": "an error of 0.44 eV, against a bar of 0.40 and 0.38 for predicting no change", "work of separation": "an error in a change of 1.04 J/m², against a bar of 0.45 and 0.54 for predicting no change"}}, "known_limit": "Against measurements of liquid metals on crystals with a gap, this method's works of separation did worse than predicting no change. They are those of ideal, clean faces, and can be many times the measured ones, above all on diamond, SiC and nitrides.", "warnings": ["Nothing tests how far the two crystals would react in time, or whether this interface could be grown. Other faces, endings or oxygen contents can give very different values."], "caution": "Some of these results are doubtful; see the notes after them.", "substrate": {"formula": "Ca2Ge", "space_group": "Pnma", "lattice_lengths_A": [7.615, 4.823, 8.999], "face": "(001)", "cells_in_the_ending": 1, "outer_planes_before_relaxing": "Ca, CaGe at 0.8 Å, CaGe at 2.4 Å", "on_the_relaxed_bare_face": "each element's outermost atom lies at a depth of 0.0 Å for Ca and 0.7 Å for Ge", "hse06_gap_eV": 0.69, "r2scan_rvv10_gap_without_spin_orbit_coupling_eV": 0.56, "spin_orbit_coupling_included": true, "bare_ionisation_energy_eV": 2.73, "bare_electron_affinity_eV": 2.03}, "film": {"formula": "W2C", "space_group": "Pbcn", "lattice_lengths_A": [4.705, 6.063, 5.194], "face": "(010)", "cells_in_the_ending": 1, "outer_planes_before_relaxing": "W₂C, W₂C at 1.5 Å", "on_the_relaxed_bare_face": "each element's outermost atom lies at a depth of 0.0 Å for C and 0.3 Å for W", "note": "The lattice lengths are the unstrained crystal's, and the bare levels the strained film's.", "bare_work_function_eV": 4.38}, "fit": "3 cells of W₂C(010) on 2 of Ca₂Ge(001), with [100] along [010], in 73.5 Å² and 132 atoms; the film is strained by +2.5% and −2.3% in the plane and −0.2% along its normal", "values": {"electron_barrier_eV": 0.48, "hole_barrier_eV": 0.22, "work_of_separation_J_per_m2": 2.49, "shortest_distance_across_A": 2.35, "interface_dipole_eV": 1.87}, "standard_errors": {}, "definitions": {"electron_barrier_eV": "The substrate's conduction edge less the Fermi level.", "hole_barrier_eV": "The Fermi level less the substrate's valence edge.", "work_of_separation_J_per_m2": "The energy to part the interface into two relaxed slabs, with the film still strained.", "shortest_distance_across_A": "The shortest distance between an atom of the substrate and one of the film.", "interface_dipole_eV": "How far joining raises the film's levels against the substrate's, from where a common vacuum level puts them."}, "search": ["the learned potential PET-MAD, with D3's dispersion, relaxed 32 placings of 2 pairs of endings, and has a work of separation of 2.58 J/m² for this one", "Ca₂Ge ends, before relaxing and in one cell of its face, in Ca, CaGe at 0.8 Å, CaGe at 2.4 Å", "W₂C ends, before relaxing and in one cell of its face, in W₂C, W₂C at 1.5 Å"], "other_endings": ["in the same DFT with W₂C ending in W₂C, W₂C at 1.6 Å, which ranks 0.28 J/m² behind: electron barrier 0.47 eV, hole barrier 0.23 eV, dipole +2.21 eV and work of separation 2.53 J/m², with a bare work function of 4.71 eV for W₂C and C–Ge nearest across (its joined cell's furthest atom, of Ge, moved 1.77 Å; less sure, for a rearranged joined cell)"], "bonding": "shortest distance across 2.35 Å (C–Ge, the film's atom first); contacts within 1.17 times their covalent radii and 0.7 Å of both atoms' shortest: C–Ca 5.4 per nm² at 2.39–2.66 Å, W–Ge 6.8 per nm² at 2.62–3.02 Å, W–Ca 6.8 per nm² at 3.08–3.24 Å", "structure": {"cell_A": [[4.823, 0.0, 0.0], [0.0, 15.231, 0.0], [0.0, 0.0, 48.0]], "symbols": "Ca Ge Ca Ca Ge Ca Ca Ge Ca Ca Ge Ca Ca Ge Ca Ca Ge Ca Ca Ge Ca Ca Ge Ca Ca Ge Ca Ca Ge Ca Ca Ge Ca Ca Ge Ca Ca Ge Ca Ca Ge Ca Ca Ge Ca Ca Ge Ca Ca Ge Ca Ca Ge Ca Ca Ge Ca Ca Ge Ca W W C C W W W W C C W W W W C C W W W W C C W W W W C C W W W W C C W W W W C C W W W W C C W W W W C C W W W W C C W W W W C C W W W W C C W W", "substrate_atoms": 60, "positions_from_the_learned_potential_A": [[3.62, 3.53, 7.24], [1.2, 1.95, 7.9], [1.2, 6.62, 7.9], [3.61, 1.08, 9.4], [3.61, 5.69, 9.53], [1.2, 3.7, 10.29], [1.21, 7.52, 11.57], [3.62, 1.93, 12.25], [3.62, 4.98, 12.49], [1.21, 2.63, 13.86], [1.21, 5.68, 14.11], [3.62, 0.14, 14.78], [3.62, 3.95, 16.07], [1.21, 1.88, 16.75], [1.21, 6.44, 16.99], [3.62, 1.17, 18.36], [3.62, 5.74, 18.6], [1.21, 3.67, 19.28], [1.21, 7.47, 20.57], [3.62, 1.93, 21.25], [3.62, 4.98, 21.49], [1.21, 2.63, 22.86], [1.21, 5.68, 23.1], [3.55, 0.15, 23.8], [3.5, 3.72, 25.09], [1.02, 1.72, 25.61], [1.3, 6.39, 26.1], [2.8, 1.0, 28.02], [3.39, 5.4, 28.05], [0.67, 3.45, 28.03], [3.62, 11.15, 7.24], [1.2, 9.57, 7.9], [1.2, 14.23, 7.9], [3.61, 8.7, 9.4], [3.61, 13.31, 9.53], [1.2, 11.32, 10.29], [1.21, 15.13, 11.57], [3.62, 9.55, 12.25], [3.62, 12.6, 12.49], [1.21, 10.25, 13.86], [1.21, 13.3, 14.11], [3.62, 7.76, 14.78], [3.62, 11.56, 16.07], [1.21, 9.49, 16.75], [1.21, 14.06, 16.99], [3.62, 8.79, 18.36], [3.62, 13.35, 18.6], [1.21, 11.28, 19.28], [1.21, 15.09, 20.57], [3.62, 9.55, 21.25], [3.62, 12.6, 21.49], [1.21, 10.25, 22.86], [1.21, 13.3, 23.1], [3.64, 7.75, 23.8], [3.74, 11.28, 24.91], [1.42, 9.45, 25.7], [1.01, 14.03, 25.96], [4.67, 8.51, 28.12], [0.02, 13.74, 28.75], [2.38, 11.39, 28.14], [0.29, 8.44, 40.41], [2.53, 6.43, 40.41], [3.83, 9.97, 40.76], [3.83, 7.43, 39.19], [2.53, 9.1, 39.19], [0.3, 10.84, 39.19], [2.67, 6.6, 37.61], [0.16, 8.26, 37.61], [1.42, 9.97, 37.61], [1.41, 7.43, 36.15], [0.17, 10.81, 36.13], [2.67, 9.13, 36.13], [0.24, 8.25, 34.6], [2.57, 6.58, 34.58], [3.82, 9.95, 34.6], [3.81, 7.42, 33.11], [2.54, 9.12, 33.16], [0.24, 10.81, 33.17], [2.68, 6.57, 31.52], [0.1, 8.29, 31.55], [1.34, 9.98, 31.59], [1.4, 7.49, 29.95], [0.01, 10.94, 30.33], [2.64, 9.05, 30.35], [0.29, 3.36, 40.41], [2.53, 1.35, 40.41], [3.83, 4.9, 40.76], [3.83, 2.35, 39.19], [2.53, 4.02, 39.19], [0.3, 5.76, 39.19], [2.67, 1.52, 37.61], [0.16, 3.19, 37.61], [1.42, 4.89, 37.61], [1.41, 2.36, 36.15], [0.17, 5.73, 36.13], [2.67, 4.06, 36.13], [0.26, 3.2, 34.57], [2.59, 1.54, 34.58], [3.83, 4.89, 34.57], [3.85, 2.37, 33.08], [2.59, 4.06, 33.09], [0.26, 5.72, 33.09], [2.76, 1.47, 31.5], [0.18, 3.22, 31.48], [1.43, 4.9, 31.46], [1.53, 2.3, 29.94], [0.15, 5.9, 30.16], [2.77, 3.93, 30.21], [0.29, 13.52, 40.41], [2.53, 11.5, 40.41], [3.83, 15.05, 40.76], [3.83, 12.51, 39.19], [2.53, 14.18, 39.19], [0.3, 0.69, 39.19], [2.67, 11.68, 37.61], [0.16, 13.34, 37.61], [1.42, 15.05, 37.61], [1.41, 12.51, 36.15], [0.17, 0.66, 36.13], [2.67, 14.21, 36.13], [0.26, 13.36, 34.62], [2.57, 11.66, 34.63], [3.83, 15.07, 34.6], [3.82, 12.51, 33.16], [2.59, 14.21, 33.15], [0.27, 0.66, 33.14], [2.63, 11.65, 31.65], [0.16, 13.37, 31.63], [1.47, 15.04, 31.59], [1.35, 12.47, 30.04], [0.24, 0.73, 30.28], [2.69, 14.0, 30.27]], "relaxed_positions_A": [[3.62, 3.53, 7.24], [1.2, 1.95, 7.9], [1.2, 6.62, 7.9], [3.61, 1.08, 9.4], [3.61, 5.69, 9.53], [1.2, 3.7, 10.29], [1.21, 7.52, 11.57], [3.62, 1.93, 12.25], [3.62, 4.98, 12.49], [1.21, 2.63, 13.86], [1.21, 5.68, 14.11], [3.62, 0.14, 14.78], [3.62, 3.95, 16.07], [1.21, 1.88, 16.75], [1.21, 6.44, 16.99], [3.62, 1.17, 18.36], [3.62, 5.74, 18.6], [1.21, 3.67, 19.28], [1.21, 7.47, 20.57], [3.62, 1.93, 21.25], [3.62, 4.98, 21.49], [1.21, 2.63, 22.86], [1.21, 5.68, 23.1], [3.57, 0.17, 23.8], [3.5, 3.74, 25.09], [1.02, 1.75, 25.61], [1.27, 6.38, 26.11], [2.84, 1.04, 27.99], [3.39, 5.44, 28.07], [0.66, 3.44, 28.02], [3.62, 11.15, 7.24], [1.2, 9.57, 7.9], [1.2, 14.23, 7.9], [3.61, 8.7, 9.4], [3.61, 13.31, 9.53], [1.2, 11.32, 10.29], [1.21, 15.13, 11.57], [3.62, 9.55, 12.25], [3.62, 12.6, 12.49], [1.21, 10.25, 13.86], [1.21, 13.3, 14.11], [3.62, 7.76, 14.78], [3.62, 11.56, 16.07], [1.21, 9.49, 16.75], [1.21, 14.06, 16.99], [3.62, 8.79, 18.36], [3.62, 13.35, 18.6], [1.21, 11.28, 19.28], [1.21, 15.09, 20.57], [3.62, 9.55, 21.25], [3.62, 12.6, 21.49], [1.21, 10.25, 22.86], [1.21, 13.3, 23.1], [3.62, 7.77, 23.81], [3.77, 11.32, 24.95], [1.48, 9.42, 25.69], [1.07, 14.06, 25.98], [4.75, 8.55, 28.13], [-0.13, 13.67, 28.68], [2.34, 11.4, 28.14], [0.29, 8.43, 40.44], [2.52, 6.42, 40.44], [3.82, 9.96, 40.79], [3.82, 7.42, 39.22], [2.52, 9.09, 39.22], [0.29, 10.83, 39.22], [2.66, 6.59, 37.64], [0.16, 8.25, 37.64], [1.41, 9.96, 37.64], [1.41, 7.42, 36.18], [0.16, 10.8, 36.16], [2.66, 9.12, 36.16], [0.22, 8.24, 34.64], [2.58, 6.57, 34.62], [3.81, 9.94, 34.62], [3.81, 7.41, 33.12], [2.53, 9.11, 33.17], [0.24, 10.81, 33.2], [2.66, 6.58, 31.54], [0.11, 8.25, 31.55], [1.33, 9.97, 31.63], [1.41, 7.48, 29.95], [0.03, 10.91, 30.35], [2.61, 9.07, 30.36], [0.29, 3.35, 40.44], [2.52, 1.34, 40.44], [3.82, 4.89, 40.79], [3.82, 2.34, 39.22], [2.52, 4.01, 39.22], [0.29, 5.75, 39.22], [2.66, 1.51, 37.64], [0.16, 3.18, 37.64], [1.41, 4.88, 37.64], [1.41, 2.35, 36.18], [0.16, 5.72, 36.16], [2.66, 4.05, 36.16], [0.25, 3.19, 34.62], [2.59, 1.53, 34.63], [3.83, 4.88, 34.59], [3.85, 2.36, 33.1], [2.59, 4.05, 33.12], [0.26, 5.72, 33.11], [2.75, 1.46, 31.52], [0.18, 3.2, 31.5], [1.44, 4.88, 31.48], [1.51, 2.29, 29.93], [0.17, 5.88, 30.17], [2.76, 3.92, 30.23], [0.29, 13.51, 40.44], [2.52, 11.49, 40.44], [3.82, 15.04, 40.79], [3.82, 12.5, 39.22], [2.52, 14.17, 39.22], [0.29, 0.68, 39.22], [2.66, 11.67, 37.64], [0.16, 13.33, 37.64], [1.41, 15.04, 37.64], [1.41, 12.5, 36.18], [0.16, 0.64, 36.16], [2.66, 14.2, 36.16], [0.24, 13.35, 34.65], [2.58, 11.66, 34.66], [3.82, 15.06, 34.61], [3.8, 12.5, 33.17], [2.56, 14.21, 33.17], [0.26, 0.65, 33.17], [2.6, 11.66, 31.67], [0.15, 13.35, 31.66], [1.43, 15.04, 31.6], [1.33, 12.47, 30.07], [0.23, 0.72, 30.26], [2.66, 13.99, 30.29]], "largest_force_eV_per_A": 0.043}, "notes_on_the_results": {"warnings": ["The joined cell has rearranged, moving an atom of Ge in Ca₂Ge by 1.6 Å, and another search could end elsewhere.", "The comparison with measurements ranked the pairs of endings by their works of separation less the learned potential's costs of cutting their faces, and wasn't repeated with this ranking."]}, "run_times": ["structure search with the learned potential PET-MAD and D3 (132 atoms): 335 s on 16 vCPUs (AMD EPYC).", "r²SCAN+rVV10 potentials and edges of a bulk crystal in our DFT code (12 atoms): 6 s on 16 vCPUs (AMD EPYC).", "HSE06 band edges of a bulk crystal in our DFT code (12 atoms): 10 s on 16 vCPUs (AMD EPYC).", "r²SCAN+rVV10 relaxation of a slab in our DFT code, 5 runs (60 to 132 atoms): 131 to 845 s each on 16 vCPUs (Intel Xeon).", "r²SCAN+rVV10 single point of a slab in our DFT code, 5 runs (60 to 132 atoms): 63 to 368 s each on 16 vCPUs (AMD EPYC, Intel Xeon).", "r²SCAN+rVV10 single points of two or three slabs that differ in their far faces, for the ranking, in our DFT code (24 to 36 atoms): 181 s on 16 vCPUs (Intel Xeon).", "HSE06 band edges of Ca₂Ge, at listed points and over the zone, in our DFT code (12 atoms): 16 s on 16 vCPUs (Intel Xeon)."]}